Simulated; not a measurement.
{"material": "R-3m BaNiF₆(11-20) on P6₃/mmc Sc₂O₂S(0001)", "family": "junctions of semiconductors and insulators", "design": {"substrate": "Sc2O2S", "film": "BaNiF6", "fit": 1}, "method": "One abrupt interface between two stoichiometric slabs in vacuum, at 0 K, with the film strained to the substrate. Indices are on the axes of each space group's standard setting. Each crystal was relaxed beforehand in r²SCAN+rVV10 in VASP. The learned potential PET-MAD ranked its faces and endings, and with D3 chose the arrangement, and but for magnetic metals and some other magnets set the film's thinning and inner displacements and each slab's far face, which DFT holds as they are. r²SCAN+rVV10 in our DFT code (PAW, 480 eV, dipole correction) relaxed up to 6 Å on each side of the interface, and the same atoms of each slab alone, for up to three pairs of endings. The values are those of the pair with the highest work of separation less the cost of its two cuts, which is the potential's less what the bare slabs gain in DFT. Band edges are those of the unstrained bulk crystals in HSE06, plus any spin–orbit shift from r²SCAN in VASP, lined up by the atoms' potentials in each slab's middle, and followed to the interface along any field there.", "check_against_measurements": {"summary": "The valence offsets were compared with published measurements on 103 pairs, whatever face was measured, and the conduction offsets on 40, many of them derived from measured gaps. They were 0.91 and 0.93 eV off (root mean square). Half of the valence offsets were within 0.38 eV, but 19 missed by over 1 eV, and the worst by 3.9 eV. Sorted afterwards, those with a face that is said to be made neutral by a partly filled plane, or with a warning of a field, did no better than predicting no change, and those with a gap of over 6 eV were about 1.2 eV off. The work and the dipole are unchecked. About a fifth of the library was added after this comparison: most of its magnets, ordered alloys and semimetals, every crystal of over 24 atoms, and those with Pr, Nd or a noble gas.", "properties": {"valence offset": {"bar": "missed, with a mean error in a change of 0.92 eV, against a bar of 0.35 and 1.76 for predicting no change", "least_change_taken_as_resolved": "0.95 eV"}, "conduction offset": {"bar": "missed, with a mean error in a change of 0.70 eV, against a bar of 0.35 and 1.42 for predicting no change", "least_change_taken_as_resolved": "0.95 eV"}}}, "warnings": ["Nothing tests how far the two crystals would react in time, or whether this interface could be grown. Other faces, endings or oxygen contents can give very different values."], "caution": "Some of these results are doubtful; see the notes after them.", "substrate": {"formula": "Sc2O2S", "space_group": "P6_3/mmc", "lattice_lengths_A": [3.527, 3.527, 12.538], "face": "(0001)", "cells_in_the_ending": 1, "outer_planes_before_relaxing": "O, Sc at 0.5 Å, S at 2.3 Å", "on_the_relaxed_bare_face": "each element's outermost atom lies at a depth of 0.0 Å for O, 0.6 Å for Sc and 2.4 Å for S", "hse06_gap_eV": 3.24, "r2scan_rvv10_gap_without_spin_orbit_coupling_eV": 2.39, "spin_orbit_coupling_included": false, "bare_ionisation_energy_eV": 6.02, "bare_electron_affinity_eV": 2.78}, "film": {"formula": "BaNiF6", "space_group": "R-3m", "lattice_lengths_A": [7.248, 7.248, 6.913], "face": "(11-20)", "cells_in_the_ending": 1, "outer_planes_before_relaxing": "F₂, BaNiF₂ at 1.2 Å, F₂ at 2.5 Å", "on_the_relaxed_bare_face": "each element's outermost atom lies at a depth of 0.0 Å for F, 1.3 Å for Ni and 1.4 Å for Ba", "note": "The lattice lengths are the unstrained crystal's, and the bare levels the strained film's.", "hse06_gap_eV": 3.98, "r2scan_rvv10_gap_without_spin_orbit_coupling_eV": 2.13, "spin_orbit_coupling_included": true, "bare_ionisation_energy_eV": 10.59, "bare_electron_affinity_eV": 6.6}, "fit": "3 cells of BaNiF₆(11-20) on 8 of Sc₂O₂S(0001), with [0001] along [11-20], in 86.2 Å² and 240 atoms; the film is strained by +2.1% and −2.7% in the plane and +0.6% along its normal", "values": {"valence_offset_eV": -3.37, "conduction_offset_eV": -2.63, "work_of_separation_J_per_m2": 0.64, "shortest_distance_across_A": 2.06, "interface_dipole_eV": 1.2, "alignment": "staggered (type II), with the lower conduction edge in BaNiF₆ and the higher valence edge in Sc₂O₂S"}, "standard_errors": {"valence_offset_eV": 0.2, "conduction_offset_eV": 0.2, "interface_dipole_eV": 0.2}, "definitions": {"valence_offset_eV": "The film's valence edge less the substrate's.", "conduction_offset_eV": "The film's conduction edge less the substrate's.", "work_of_separation_J_per_m2": "The energy to part the interface into two relaxed slabs, with the film still strained.", "shortest_distance_across_A": "The shortest distance between an atom of the substrate and one of the film.", "interface_dipole_eV": "How far joining raises the film's levels against the substrate's, from where a common vacuum level puts them.", "standard_errors": "Rough allowances for tied endings, a field in a slab, charge in r²SCAN's bands or a semimetal's gap on the k-mesh. They aren't statistical, and leave out the method's own error."}, "search": ["the learned potential PET-MAD, with D3's dispersion, relaxed 32 placings, and has a work of separation of 1.01 J/m² for this one", "Sc₂O₂S ends, before relaxing and in one cell of its face, in O, Sc at 0.5 Å, S at 2.3 Å", "BaNiF₆ ends, before relaxing and in one cell of its face, in F₂, BaNiF₂ at 1.2 Å, F₂ at 2.5 Å"], "other_endings": [], "bonding": "shortest distance across 2.06 Å (F–Sc, the film's atom first); contacts within 1.17 times their covalent radii and 0.7 Å of both atoms' shortest: F–Sc 5.8 per nm² at 2.06–2.22 Å, Ba–Sc 1.2 per nm² at 4.30 Å", "structure": {"cell_A": [[7.055, 0.0, 0.0], [0.0, 12.219, 0.0], [0.0, 0.0, 50.4]], "symbols": "O Sc S Sc O O Sc S Sc O O Sc S Sc O O Sc S Sc O O Sc S Sc O O Sc S Sc O O Sc S Sc O O Sc S Sc O O Sc S Sc O O Sc S Sc O O Sc S Sc O O Sc S Sc O O Sc S Sc O O Sc S Sc O O Sc S Sc O O Sc S Sc O O Sc S Sc O O Sc S Sc O O Sc S Sc O O Sc S Sc O O Sc S Sc O O Sc S Sc O O Sc S Sc O O Sc S Sc O F F Ba Ni F F F F F F Ba Ni F F F F F F Ba Ni F F F F F F Ba Ni F F F F F F Ba Ni F F F F F F Ba Ni F F F F F F Ba Ni F F F F F F Ba Ni F F F F F F Ba Ni F F F F F F Ba Ni F F F F F F Ba Ni F F F F F F Ba Ni F F F F F F Ba Ni F F F F F F Ba Ni F F F F F F Ba Ni F F F F", "substrate_atoms": 120, "positions_from_the_learned_potential_A": [[7.05, 2.04, 6.99], [1.76, 1.02, 7.57], [7.05, 12.22, 9.35], [1.76, 1.02, 11.14], [7.05, 2.04, 11.65], [1.76, 1.02, 13.28], [-0.0, 2.04, 13.81], [0.0, 0.0, 15.6], [-0.0, 2.04, 17.39], [1.76, 1.02, 17.92], [7.05, 2.04, 19.53], [1.76, 1.02, 20.12], [7.03, 12.22, 21.84], [1.68, 1.07, 24.39], [6.88, 2.06, 24.23], [3.52, 2.04, 6.99], [5.29, 1.02, 7.57], [3.52, 12.22, 9.35], [5.29, 1.02, 11.14], [3.52, 2.04, 11.65], [5.29, 1.02, 13.28], [3.53, 2.04, 13.81], [3.53, 0.0, 15.6], [3.53, 2.04, 17.39], [5.29, 1.02, 17.92], [3.52, 2.05, 19.53], [5.29, 1.01, 20.08], [3.52, 12.22, 21.74], [5.21, 1.01, 23.55], [3.5, 1.96, 24.16], [1.76, 5.09, 6.99], [3.52, 4.07, 7.57], [1.76, 3.05, 9.35], [3.52, 4.07, 11.14], [1.76, 5.09, 11.65], [3.53, 4.07, 13.28], [1.76, 5.09, 13.81], [1.76, 3.05, 15.6], [1.76, 5.09, 17.39], [3.53, 4.07, 17.92], [1.76, 5.09, 19.53], [3.52, 4.07, 20.1], [1.75, 3.06, 21.86], [3.52, 4.08, 23.91], [1.73, 5.14, 24.16], [7.05, 8.15, 6.99], [1.76, 7.13, 7.57], [7.05, 6.11, 9.35], [1.76, 7.13, 11.14], [7.05, 8.15, 11.65], [1.76, 7.13, 13.28], [-0.0, 8.15, 13.81], [-0.0, 6.11, 15.6], [-0.0, 8.15, 17.39], [1.76, 7.13, 17.92], [7.05, 8.14, 19.52], [1.77, 7.13, 20.07], [7.05, 6.12, 21.83], [1.83, 7.14, 23.54], [0.15, 8.19, 24.1], [5.29, 5.09, 6.99], [7.05, 4.07, 7.57], [5.29, 3.05, 9.35], [7.05, 4.07, 11.14], [5.29, 5.09, 11.65], [7.05, 4.07, 13.28], [5.29, 5.09, 13.81], [5.29, 3.05, 15.6], [5.29, 5.09, 17.39], [7.05, 4.07, 17.92], [5.29, 5.09, 19.53], [0.0, 4.07, 20.09], [5.26, 3.07, 21.85], [0.01, 4.09, 23.59], [5.38, 5.11, 24.19], [3.52, 8.15, 6.99], [5.29, 7.13, 7.57], [3.52, 6.11, 9.35], [5.29, 7.13, 11.14], [3.52, 8.15, 11.65], [5.29, 7.13, 13.28], [3.53, 8.15, 13.81], [3.53, 6.11, 15.6], [3.53, 8.15, 17.39], [5.29, 7.13, 17.92], [3.54, 8.14, 19.52], [5.29, 7.13, 20.1], [3.56, 6.09, 21.85], [5.32, 7.18, 23.9], [3.51, 8.22, 24.08], [1.76, 11.2, 6.99], [3.52, 10.18, 7.57], [1.76, 9.16, 9.35], [3.52, 10.18, 11.14], [1.76, 11.2, 11.65], [3.53, 10.18, 13.28], [1.76, 11.2, 13.81], [1.76, 9.16, 15.6], [1.76, 11.2, 17.39], [3.53, 10.18, 17.92], [1.76, 11.21, 19.52], [3.53, 10.19, 20.06], [1.76, 9.17, 21.77], [3.48, 10.21, 23.5], [1.78, 11.19, 24.08], [5.29, 11.2, 6.99], [7.05, 10.18, 7.57], [5.29, 9.16, 9.35], [7.05, 10.18, 11.14], [5.29, 11.2, 11.65], [7.05, 10.18, 13.28], [5.29, 11.2, 13.81], [5.29, 9.16, 15.6], [5.29, 11.2, 17.39], [7.05, 10.18, 17.92], [5.3, 11.19, 19.5], [7.05, 10.19, 20.09], [5.32, 9.16, 21.85], [7.04, 10.24, 23.8], [5.12, 11.26, 24.13], [1.32, 11.99, 43.41], [6.21, 10.65, 43.39], [1.42, 7.25, 42.04], [0.24, 11.32, 42.19], [6.24, 0.55, 42.21], [1.29, 9.88, 42.21], [6.22, 10.65, 40.91], [1.32, 12.01, 40.92], [6.0, 1.83, 39.68], [1.53, 8.59, 39.68], [6.12, 9.29, 38.48], [2.59, 9.29, 38.44], [1.52, 10.7, 38.45], [6.01, 11.94, 38.44], [1.52, 8.58, 37.2], [6.01, 1.85, 37.2], [1.3, 12.03, 36.04], [6.22, 10.62, 36.03], [1.41, 7.25, 34.79], [0.24, 11.32, 34.79], [6.22, 0.51, 34.79], [1.31, 9.92, 34.79], [6.22, 10.62, 33.56], [1.3, 12.03, 33.55], [6.0, 1.84, 32.39], [1.52, 8.58, 32.39], [6.12, 9.28, 31.26], [2.59, 9.29, 31.15], [1.53, 10.72, 31.13], [5.97, 11.92, 31.07], [1.49, 8.62, 29.89], [6.01, 1.81, 29.87], [1.32, 12.08, 28.73], [6.42, 10.47, 28.41], [3.98, 11.35, 27.75], [0.5, 11.37, 27.33], [6.34, 0.49, 27.18], [1.67, 10.02, 27.32], [6.78, 10.55, 25.89], [1.69, 0.15, 26.29], [3.67, 3.84, 43.41], [1.51, 2.5, 43.39], [3.77, 11.32, 42.04], [2.59, 3.18, 42.19], [1.54, 4.62, 42.21], [3.65, 1.74, 42.21], [1.52, 2.5, 40.91], [3.67, 3.86, 40.92], [1.3, 5.9, 39.68], [3.88, 0.44, 39.68], [1.41, 1.14, 38.48], [4.94, 1.14, 38.44], [3.87, 2.56, 38.45], [1.3, 3.8, 38.44], [3.87, 0.43, 37.2], [1.3, 5.92, 37.2], [3.65, 3.88, 36.04], [1.52, 2.47, 36.03], [3.76, 11.33, 34.79], [2.59, 3.18, 34.79], [1.51, 4.58, 34.79], [3.66, 1.77, 34.79], [1.52, 2.47, 33.56], [3.65, 3.88, 33.55], [1.3, 5.92, 32.39], [3.87, 0.44, 32.39], [1.41, 1.15, 31.26], [4.93, 1.15, 31.15], [3.89, 2.59, 31.14], [1.29, 3.78, 31.1], [3.82, 0.5, 29.9], [1.3, 5.89, 29.88], [3.7, 3.89, 28.55], [1.6, 2.45, 28.48], [6.18, 3.17, 27.67], [2.66, 3.22, 27.27], [1.54, 4.64, 27.28], [3.76, 1.79, 27.2], [1.55, 2.63, 25.93], [3.77, 3.95, 26.0], [6.02, 7.91, 43.41], [3.86, 6.57, 43.39], [6.12, 3.18, 42.04], [4.94, 7.25, 42.19], [3.89, 8.69, 42.21], [6.0, 5.81, 42.21], [3.87, 6.57, 40.91], [6.02, 7.94, 40.92], [3.65, 9.98, 39.68], [6.23, 4.52, 39.68], [3.76, 5.22, 38.48], [0.24, 5.21, 38.44], [6.23, 6.63, 38.45], [3.66, 7.87, 38.44], [6.22, 4.51, 37.2], [3.65, 9.99, 37.2], [6.0, 7.95, 36.04], [3.87, 6.55, 36.03], [6.12, 3.18, 34.79], [4.94, 7.25, 34.79], [3.87, 8.66, 34.79], [6.01, 5.85, 34.79], [3.87, 6.54, 33.56], [6.01, 7.96, 33.55], [3.65, 9.99, 32.39], [6.22, 4.51, 32.39], [3.76, 5.23, 31.24], [0.23, 5.21, 31.15], [6.23, 6.65, 31.1], [3.65, 7.87, 31.14], [6.2, 4.53, 29.89], [3.69, 9.97, 29.9], [5.86, 7.96, 28.47], [3.73, 6.59, 28.7], [1.27, 7.29, 27.69], [4.71, 7.18, 27.34], [3.73, 8.67, 27.27], [5.8, 5.75, 27.32], [3.52, 6.47, 26.21], [5.68, 7.75, 25.93]], "relaxed_positions_A": [[7.05, 2.04, 6.99], [1.76, 1.02, 7.57], [7.05, 12.22, 9.35], [1.76, 1.02, 11.14], [7.05, 2.04, 11.65], [1.76, 1.02, 13.28], [0.0, 2.04, 13.81], [0.0, 0.0, 15.6], [0.0, 2.04, 17.39], [1.76, 1.02, 17.92], [7.05, 2.04, 19.55], [1.76, 1.02, 20.08], [7.02, 12.24, 21.88], [1.68, 1.06, 24.46], [6.87, 2.07, 24.31], [3.52, 2.04, 6.99], [5.29, 1.02, 7.57], [3.52, 12.22, 9.35], [5.29, 1.02, 11.14], [3.52, 2.04, 11.65], [5.29, 1.02, 13.28], [3.53, 2.04, 13.81], [3.53, 0.0, 15.6], [3.53, 2.04, 17.39], [5.29, 1.02, 17.92], [3.52, 2.05, 19.54], [5.28, 1.01, 20.06], [3.52, 12.24, 21.78], [5.19, 1.01, 23.62], [3.5, 1.96, 24.24], [1.76, 5.09, 6.99], [3.52, 4.07, 7.57], [1.76, 3.05, 9.35], [3.52, 4.07, 11.14], [1.76, 5.09, 11.65], [3.53, 4.07, 13.28], [1.76, 5.09, 13.81], [1.76, 3.05, 15.6], [1.76, 5.09, 17.39], [3.53, 4.07, 17.92], [1.76, 5.09, 19.54], [3.52, 4.07, 20.07], [1.76, 3.09, 21.91], [3.52, 4.08, 23.98], [1.74, 5.15, 24.23], [7.05, 8.15, 6.99], [1.76, 7.13, 7.57], [7.05, 6.11, 9.35], [1.76, 7.13, 11.14], [7.05, 8.15, 11.65], [1.76, 7.13, 13.28], [0.0, 8.15, 13.81], [0.0, 6.11, 15.6], [0.0, 8.15, 17.39], [1.76, 7.13, 17.92], [7.05, 8.14, 19.53], [1.77, 7.13, 20.05], [7.06, 6.14, 21.86], [1.83, 7.14, 23.59], [0.15, 8.18, 24.18], [5.29, 5.09, 6.99], [7.05, 4.07, 7.57], [5.29, 3.05, 9.35], [7.05, 4.07, 11.14], [5.29, 5.09, 11.65], [7.05, 4.07, 13.28], [5.29, 5.09, 13.81], [5.29, 3.05, 15.6], [5.29, 5.09, 17.39], [7.05, 4.07, 17.92], [5.29, 5.09, 19.54], [0.0, 4.07, 20.06], [5.26, 3.1, 21.88], [0.01, 4.09, 23.66], [5.38, 5.11, 24.25], [3.52, 8.15, 6.99], [5.29, 7.13, 7.57], [3.52, 6.11, 9.35], [5.29, 7.13, 11.14], [3.52, 8.15, 11.65], [5.29, 7.13, 13.28], [3.53, 8.15, 13.81], [3.53, 6.11, 15.6], [3.53, 8.15, 17.39], [5.29, 7.13, 17.92], [3.54, 8.14, 19.54], [5.3, 7.12, 20.07], [3.56, 6.11, 21.89], [5.32, 7.17, 23.94], [3.51, 8.22, 24.14], [1.76, 11.2, 6.99], [3.52, 10.18, 7.57], [1.76, 9.16, 9.35], [3.52, 10.18, 11.14], [1.76, 11.2, 11.65], [3.53, 10.18, 13.28], [1.76, 11.2, 13.81], [1.76, 9.16, 15.6], [1.76, 11.2, 17.39], [3.53, 10.18, 17.92], [1.75, 11.21, 19.53], [3.53, 10.19, 20.04], [1.75, 9.18, 21.79], [3.47, 10.21, 23.56], [1.76, 11.17, 24.15], [5.29, 11.2, 6.99], [7.05, 10.18, 7.57], [5.29, 9.16, 9.35], [7.05, 10.18, 11.14], [5.29, 11.2, 11.65], [7.05, 10.18, 13.28], [5.29, 11.2, 13.81], [5.29, 9.16, 15.6], [5.29, 11.2, 17.39], [7.05, 10.18, 17.92], [5.3, 11.19, 19.52], [7.06, 10.18, 20.06], [5.32, 9.18, 21.88], [7.03, 10.23, 23.88], [5.1, 11.27, 24.2], [1.33, 11.99, 43.39], [6.22, 10.65, 43.37], [1.43, 7.25, 42.01], [0.25, 11.32, 42.17], [6.25, 0.55, 42.19], [1.3, 9.88, 42.18], [6.23, 10.65, 40.89], [1.33, 12.01, 40.9], [6.01, 1.83, 39.66], [1.54, 8.59, 39.66], [6.13, 9.29, 38.46], [2.6, 9.29, 38.41], [1.53, 10.7, 38.43], [6.02, 11.95, 38.42], [1.53, 8.58, 37.18], [6.02, 1.85, 37.18], [1.31, 12.03, 36.01], [6.23, 10.62, 36.01], [1.42, 7.26, 34.77], [0.25, 11.33, 34.77], [6.23, 0.51, 34.77], [1.32, 9.92, 34.77], [6.23, 10.62, 33.53], [1.31, 12.03, 33.53], [6.01, 1.85, 32.37], [1.53, 8.58, 32.36], [6.13, 9.29, 31.13], [2.6, 9.29, 31.14], [1.53, 10.71, 31.14], [6.0, 11.93, 31.09], [1.51, 8.61, 29.89], [6.03, 1.83, 29.88], [1.33, 12.03, 28.76], [6.34, 10.47, 28.51], [3.96, 11.34, 27.67], [0.47, 11.34, 27.38], [6.31, 0.48, 27.25], [1.65, 9.99, 27.36], [6.74, 10.54, 25.96], [1.7, 0.19, 26.33], [3.68, 3.84, 43.39], [1.52, 2.5, 43.37], [3.78, 11.33, 42.01], [2.6, 3.18, 42.17], [1.55, 4.62, 42.19], [3.66, 1.74, 42.18], [1.53, 2.5, 40.89], [3.68, 3.86, 40.9], [1.31, 5.91, 39.66], [3.89, 0.44, 39.66], [1.42, 1.14, 38.46], [4.95, 1.14, 38.41], [3.88, 2.56, 38.43], [1.31, 3.8, 38.42], [3.88, 0.43, 37.18], [1.31, 5.92, 37.18], [3.66, 3.88, 36.01], [1.53, 2.47, 36.01], [3.77, 11.33, 34.77], [2.6, 3.18, 34.77], [1.52, 4.59, 34.77], [3.67, 1.77, 34.77], [1.53, 2.47, 33.53], [3.66, 3.88, 33.53], [1.31, 5.92, 32.37], [3.88, 0.44, 32.36], [1.42, 1.15, 31.14], [4.95, 1.15, 31.13], [3.89, 2.58, 31.13], [1.31, 3.79, 31.1], [3.86, 0.48, 29.88], [1.3, 5.92, 29.89], [3.71, 3.86, 28.61], [1.57, 2.45, 28.54], [6.17, 3.14, 27.61], [2.65, 3.23, 27.33], [1.53, 4.66, 27.37], [3.76, 1.78, 27.25], [1.55, 2.67, 25.98], [3.78, 3.96, 26.07], [6.03, 7.91, 43.39], [3.87, 6.57, 43.37], [6.13, 3.18, 42.01], [4.95, 7.25, 42.17], [3.9, 8.69, 42.19], [6.01, 5.81, 42.18], [3.88, 6.57, 40.89], [6.03, 7.94, 40.9], [3.66, 9.98, 39.66], [6.24, 4.52, 39.66], [3.77, 5.22, 38.46], [0.25, 5.21, 38.41], [6.24, 6.63, 38.43], [3.67, 7.87, 38.42], [6.23, 4.51, 37.18], [3.66, 9.99, 37.18], [6.01, 7.96, 36.01], [3.88, 6.55, 36.01], [6.12, 3.18, 34.77], [4.95, 7.25, 34.77], [3.88, 8.66, 34.77], [6.02, 5.85, 34.77], [3.88, 6.54, 33.53], [6.02, 7.96, 33.53], [3.66, 9.99, 32.37], [6.23, 4.51, 32.36], [3.76, 5.22, 31.13], [0.24, 5.22, 31.13], [6.22, 6.64, 31.12], [3.66, 7.87, 31.13], [6.21, 4.53, 29.88], [3.69, 9.98, 29.89], [5.87, 7.9, 28.54], [3.7, 6.58, 28.72], [1.27, 7.29, 27.64], [4.72, 7.16, 27.38], [3.74, 8.66, 27.33], [5.82, 5.73, 27.37], [3.55, 6.48, 26.23], [5.71, 7.73, 25.99]], "largest_force_eV_per_A": 0.051}, "notes_on_the_results": {"warnings": ["The slab of BaNiF₆ carries a field, by which its levels are put 0.13 eV lower at the interface than in its middle. The values are less sure for that.", "In r²SCAN's narrower gaps the two crystals' bands overlap, so charge that passes between them may make the offsets too small."]}, "run_times": ["structure search with the learned potential PET-MAD and D3 (240 atoms): 825 s on 16 vCPUs (AMD EPYC).", "r²SCAN+rVV10 potentials and edges of a bulk crystal in our DFT code, 2 runs (8 to 10 atoms): 6 to 7 s each on 16 vCPUs (AMD EPYC, Intel Xeon).", "HSE06 band edges of a bulk crystal in our DFT code, 2 runs (8 to 10 atoms): 9 to 10 s each on 16 vCPUs (AMD EPYC).", "r²SCAN+rVV10 relaxation of a slab in our DFT code, 3 runs (120 to 240 atoms): 43 to 835 s each on 16 vCPUs (AMD EPYC, Intel Xeon).", "r²SCAN+rVV10 single point of a slab in our DFT code, 3 runs (120 to 240 atoms): 71 to 462 s each on 16 vCPUs (AMD EPYC)."]}